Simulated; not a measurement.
{"series": "Reactions of HfCl4, by its Hf–Cl, at models of a dielectric's sites", "what_changes": "the site", "about": "These values are gathered from the members' own records, and the series may have further members that aren't given here. A pair of members is compared in the methods that have both. The methods disagree on it if two put it in opposite orders, each by more than any stated margin, and it's otherwise too close to tell if one is within that margin. Signs are counted likewise. A percentage is null where the mean size is within the margin. Agreement between methods doesn't show that they're right.", "quantities": [{"quantity": "the reaction's enthalpy at 298 K, in kJ/mol", "methods_and_checks": ["Single points in def2-TZVPD in PySCF, on ωB97X-D3(BJ) structures (or in a few cases ωB97X-V's) that the learned potential OrbMol-v2 proposed, with harmonic thermal terms. Each is one reaction of free molecules in the gas, which was listed by rule, and the pair may react faster in another way. Against measurements on small molecules, ωB97M-V missed three of our five marks. Its reaction enthalpies are off by 7 kJ/mol on average (8%) in 27 cases with no transition metal, which passed, and by 20 (24%) in 14 with one, which missed. Its 16 rates of abstraction are off threefold on average, which passed. Its 12 other rates are off twentyfold, and their changes between like cases by 106%, which missed. The worst are its only two of transition metals: Ti(NMe2)4 with NH3 is ten million times too slow, for no known reason, and Fe(CO)4 with H2, which changes spin, 20,000 times too fast. Its 20 activation energies are off by 7 kJ/mol (42%), which missed. In that order CCSD(T), which lacks that Ti case, is off by 6%, 16%, elevenfold, eightfold and 21%. Four more cases have no calculated rate. Nearly all the rates are of silanes and germanes, and none is of Mo, W, Ru, Rh or Ir, nor of an exchange between centres, a silylation, an addition to an oxo or a transfer of O. The second reactant is a small molecule that stands for one site of a surface, and its other groups only cap the bonds that would go on into the solid. It's free in the gas, so it lacks the solid's stiffness, crowding and neighbouring sites, and a cap that bends round and binds can set a value or a trend. Each molecule is taken as a monomer, though some dimerise, as many of Al's do. No site's model was checked against a measurement on a surface. So a small difference between two sites may be chance."], "members": [{"member": "a K centre, which is a threefold Si with an unpaired electron (silicon nitride, as Si(NH2)3): HfCl4 + Si(NH2)3 → HfCl3 + SiCl(NH2)3", "note": "The pair has a bound form at -148 kJ/mol in ωB97M-V, far under both the free reactants and the products. Unless only a cap holds that, the molecule may stay on the site instead, or react in another way. Its own record has other doubts.", "ωB97M-V": -11.8, "PW6B95-D3(BJ)": 3.8, "PBE0-D3(BJ)": 4.5, "r²SCAN-D4": 10.4}, {"member": "a carbosilane ring of two Si (a low-k SiOCH, as cyclo[CH2SiH2CH2SiH2]), at its Si–C: HfCl4 + cyclo[CH2SiH2CH2SiH2] → Hf(CH2SiH2CH2SiH2Cl)Cl3", "note": "In the product the new group has bent back and binds the metal again (Hf–Cl 2.78 Å, order 0.32), which lowers its enthalpy and entropy. A surface may not allow that, unless it's by a neighbouring group of the site itself. Its own record has other doubts.", "ωB97M-V": -25.0, "PW6B95-D3(BJ)": -20.0, "PBE0-D3(BJ)": -20.9, "r²SCAN-D4": -15.8}, {"member": "a fluoride (silica, as SiF(OSiH3)3), at its Si–F: HfCl4 + SiF(OSiH3)3 → HfCl3F + SiCl(OSiH3)3", "ωB97M-V": 27.2, "PW6B95-D3(BJ)": 32.6, "PBE0-D3(BJ)": 28.2, "r²SCAN-D4": 27.8}, {"member": "a geminal silanol (silica, as Si(OH)2(OSiH3)2), at its H–OSi(OH)(OSiH3)2: HfCl4 + Si(OH)2(OSiH3)2 → Hf(OSi(OH)(OSiH3)2)Cl3 + HCl", "note": "In the product the new group has bent back and binds the metal again (Hf–O 2.39 Å, order 0.26), which lowers its enthalpy and entropy. A surface may not allow that, unless it's by a neighbouring group of the site itself. Its own record has other doubts.", "ωB97M-V": -19.6, "PW6B95-D3(BJ)": -19.2, "PBE0-D3(BJ)": -11.7, "r²SCAN-D4": -11.6}, {"member": "a hydride (silica, as SiH(OSiH3)3), at its H–Si(OSiH3)3: HfCl4 + SiH(OSiH3)3 → Hf(Si(OSiH3)3)Cl3 + HCl", "note": "In the product the new group has bent back and binds the metal again (Hf–O 2.22 Å, order 0.39), which lowers its enthalpy and entropy. A surface may not allow that, unless it's by a neighbouring group of the site itself.", "ωB97M-V": 200.7, "PW6B95-D3(BJ)": 196.7, "PBE0-D3(BJ)": 195.9, "r²SCAN-D4": 210.2}, {"member": "a hydride (silica, as SiH(OSiH3)3), at its Si–H: HfCl4 + SiH(OSiH3)3 → HfHCl3 + SiCl(OSiH3)3", "ωB97M-V": 89.6, "PW6B95-D3(BJ)": 98.2, "PBE0-D3(BJ)": 94.7, "r²SCAN-D4": 96.4}, {"member": "a hydride on nitride (silicon nitride, as SiH(NH2)3), at its Si–H: HfCl4 + SiH(NH2)3 → HfHCl3 + SiCl(NH2)3", "note": "The pair has a bound form at -153 kJ/mol in ωB97M-V, far under both the free reactants and the products. Unless only a cap holds that, the molecule may stay on the site instead, or react in another way. Its own record has other doubts.", "ωB97M-V": 77.4, "PW6B95-D3(BJ)": 84.4, "PBE0-D3(BJ)": 82.7, "r²SCAN-D4": 86.0}, {"member": "a hydroperoxide (silica, as Si(OOH)(OSiH3)3), at its H–OOSi(OSiH3)3: HfCl4 + Si(OOH)(OSiH3)3 → Hf(OOSi(OSiH3)3)Cl3 + HCl", "note": "In the product the new group has bent back and binds the metal again (Hf–O 2.22 Å, order 0.39; Hf–O 2.40 Å, order 0.22), which lowers its enthalpy and entropy. A surface may not allow that, unless it's by a neighbouring group of the site itself. Its own record has other doubts.", "ωB97M-V": -37.7, "PW6B95-D3(BJ)": -41.0, "PBE0-D3(BJ)": -25.7, "r²SCAN-D4": -28.5}, {"member": "a lone silanol (silica, as Si(OH)(OSiH3)3), at its H–OSi(OSiH3)3: HfCl4 + Si(OH)(OSiH3)3 → Hf(OSi(OSiH3)3)Cl3 + HCl", "note": "Its own record has doubts.", "ωB97M-V": -15.8, "PW6B95-D3(BJ)": -19.2, "PBE0-D3(BJ)": -10.7, "r²SCAN-D4": -8.9}, {"member": "a lone silanol (silica, as Si(OH)(OSiH3)3), at its Si–OH: HfCl4 + Si(OH)(OSiH3)3 → Hf(OH)Cl3 + SiCl(OSiH3)3", "note": "Its own record has doubts.", "ωB97M-V": 21.4, "PW6B95-D3(BJ)": 25.1, "PBE0-D3(BJ)": 24.0, "r²SCAN-D4": 26.1}, {"member": "a lone silanol, in its smallest model (silica, as SiH3OH), at its H–OSiH3: HfCl4 + SiH3OH → Hf(OSiH3)Cl3 + HCl", "ωB97M-V": -16.1, "PW6B95-D3(BJ)": -13.6, "PBE0-D3(BJ)": -10.6, "r²SCAN-D4": -12.0}, {"member": "a methoxy group (silica, as Si(OCH3)(OSiH3)3), at its C–OSi(OSiH3)3: HfCl4 + Si(OCH3)(OSiH3)3 → Hf(OSi(OSiH3)3)Cl3 + CH3Cl", "ωB97M-V": -37.7, "PW6B95-D3(BJ)": -41.9, "PBE0-D3(BJ)": -34.6, "r²SCAN-D4": -31.7}, {"member": "a methoxy group (silica, as Si(OCH3)(OSiH3)3), at its Si–OCH3: HfCl4 + Si(OCH3)(OSiH3)3 → Hf(CH3O)Cl3 + SiCl(OSiH3)3", "note": "Its own record has doubts.", "ωB97M-V": 12.4, "PW6B95-D3(BJ)": 12.4, "PBE0-D3(BJ)": 11.6, "r²SCAN-D4": 14.0}, {"member": "a methyl (a low-k SiOCH, as Si(CH3)(OSiH3)3), at its Si–CH3: HfCl4 + Si(CH3)(OSiH3)3 → Hf(CH3)Cl3 + SiCl(OSiH3)3", "ωB97M-V": 93.1, "PW6B95-D3(BJ)": 98.0, "PBE0-D3(BJ)": 95.0, "r²SCAN-D4": 94.8}, {"member": "a pair of neighbouring silanols (silica, as HOSiH2OSiH2OH), at its H–OSiH2OSiH2OH: HfCl4 + HOSiH2OSiH2OH → Hf(OSiH2OSiH2OH)Cl3 + HCl", "note": "In the product the new group has bent back and binds the metal again (Hf–O 2.34 Å, order 0.30), which lowers its enthalpy and entropy. A surface may not allow that, unless it's by a neighbouring group of the site itself. Its own record has other doubts.", "ωB97M-V": -59.1, "PW6B95-D3(BJ)": -53.8, "PBE0-D3(BJ)": -47.9, "r²SCAN-D4": -50.0}, {"member": "a phenolic hydroxyl (an oxidised carbon mask, or a resist, as C6H5OH), at its H–OC6H5: HfCl4 + C6H5OH → Hf(OC6H5)Cl3 + HCl", "ωB97M-V": 0.8, "PW6B95-D3(BJ)": 2.0, "PBE0-D3(BJ)": 5.3, "r²SCAN-D4": 4.7}, {"member": "a silanol beside a fluoride (silica, as SiF(OH)(OSiH3)2), at its H–OSiF(OSiH3)2: HfCl4 + SiF(OH)(OSiH3)2 → Hf(OSiF(OSiH3)2)Cl3 + HCl", "note": "Its own record has doubts.", "ωB97M-V": -13.5, "PW6B95-D3(BJ)": -16.2, "PBE0-D3(BJ)": -8.0, "r²SCAN-D4": -6.4}, {"member": "a silanol beside a methyl (a low-k SiOCH, as Si(OH)(CH3)(OSiH3)2), at its H–OSi(CH3)(OSiH3)2: HfCl4 + Si(OH)(CH3)(OSiH3)2 → Hf(OSi(CH3)(OSiH3)2)Cl3 + HCl", "note": "Its own record has doubts.", "ωB97M-V": -19.6, "PW6B95-D3(BJ)": -22.6, "PBE0-D3(BJ)": -14.3, "r²SCAN-D4": -12.7}, {"member": "a silanol on nitride (silicon nitride, as Si(OH)(NH2)3), at its H–OSi(NH2)3: HfCl4 + Si(OH)(NH2)3 → Hf(OSi(NH2)3)Cl3 + HCl", "note": "In the product the new group has bent back and binds the metal again (Hf–N 2.41 Å, order 0.38), which lowers its enthalpy and entropy. A surface may not allow that, unless it's by a neighbouring group of the site itself. Its own record has other doubts.", "ωB97M-V": -49.3, "PW6B95-D3(BJ)": -45.6, "PBE0-D3(BJ)": -43.3, "r²SCAN-D4": -42.0}, {"member": "a silanone, which is an Si=O (silica, as Si(O)(OSiH3)2), at its Si–O: HfCl4 + Si(O)(OSiH3)2 → Hf(OSiCl(OSiH3)2)Cl3", "ωB97M-V": -295.7, "PW6B95-D3(BJ)": -296.1, "PBE0-D3(BJ)": -295.5, "r²SCAN-D4": -287.2}, {"member": "a silazane ring of two Si (silicon nitride, as cyclo[NHSiH2NHSiH2]), at its H–cyclo[NSiH2NHSiH2]: HfCl4 + cyclo[NHSiH2NHSiH2] → Hf(cyclo[NSiH2NHSiH2])Cl3 + HCl", "note": "Its own record has doubts.", "ωB97M-V": 44.7, "PW6B95-D3(BJ)": 45.8, "PBE0-D3(BJ)": 45.2, "r²SCAN-D4": 48.9}, {"member": "a silazane ring of two Si (silicon nitride, as cyclo[NHSiH2NHSiH2]), at its Si–N: HfCl4 + cyclo[NHSiH2NHSiH2] → Hf(NHSiH2NHSiH2Cl)Cl3", "note": "In the product the new group has bent back and binds the metal again (Hf–N 2.43 Å, order 0.33), which lowers its enthalpy and entropy. A surface may not allow that, unless it's by a neighbouring group of the site itself. Its own record has other doubts.", "ωB97M-V": -106.7, "PW6B95-D3(BJ)": -98.6, "PBE0-D3(BJ)": -104.9, "r²SCAN-D4": -98.5}, {"member": "a siloxane ring of four Si (silica, as cyclo[OSiH2OSiH2OSiH2OSiH2]), at its Si–O: HfCl4 + cyclo[OSiH2OSiH2OSiH2OSiH2] → Hf(OSiH2OSiH2OSiH2OSiH2Cl)Cl3", "note": "In the product the new group has bent back and binds the metal again (Hf–O 2.35 Å, order 0.25), which lowers its enthalpy and entropy. A surface may not allow that, unless it's by a neighbouring group of the site itself.", "ωB97M-V": -31.4, "PW6B95-D3(BJ)": -28.9, "PBE0-D3(BJ)": -25.2, "r²SCAN-D4": -18.7}, {"member": "a siloxane ring of three Si (silica, as cyclo[OSiH2OSiH2OSiH2]), at its Si–O: HfCl4 + cyclo[OSiH2OSiH2OSiH2] → Hf(OSiH2OSiH2OSiH2Cl)Cl3", "note": "In the product the new group has bent back and binds the metal again (Hf–O 2.39 Å, order 0.23), which lowers its enthalpy and entropy. A surface may not allow that, unless it's by a neighbouring group of the site itself.", "ωB97M-V": -34.5, "PW6B95-D3(BJ)": -31.1, "PBE0-D3(BJ)": -29.8, "r²SCAN-D4": -24.9}, {"member": "a siloxane ring of two Si (silica, as cyclo[OSiH2OSiH2]), at its Si–O: HfCl4 + cyclo[OSiH2OSiH2] → Hf(OSiH2OSiH2Cl)Cl3", "note": "In the product the new group has bent back and binds the metal again (Hf–Cl 2.95 Å, order 0.22), which lowers its enthalpy and entropy. A surface may not allow that, unless it's by a neighbouring group of the site itself. Its own record has other doubts.", "ωB97M-V": -135.5, "PW6B95-D3(BJ)": -130.3, "PBE0-D3(BJ)": -132.1, "r²SCAN-D4": -131.4}, {"member": "a twofold Si, which is a silylene (silica, as SiH3OSiOSiH3): HfCl4 + SiH3OSiOSiH3 → Hf(SiCl(OSiH3)2)Cl3", "note": "In the product the new group has bent back and binds the metal again (Hf–O 2.22 Å, order 0.40), which lowers its enthalpy and entropy. A surface may not allow that, unless it's by a neighbouring group of the site itself. Its own record has other doubts.", "ωB97M-V": -42.7, "PW6B95-D3(BJ)": -51.1, "PBE0-D3(BJ)": -60.5, "r²SCAN-D4": -57.6}, {"member": "an E′ centre, which is a threefold Si with an unpaired electron (silica, as Si(OSiH3)3): HfCl4 + Si(OSiH3)3 → HfCl3 + SiCl(OSiH3)3", "note": "Its own record has doubts.", "ωB97M-V": -11.4, "PW6B95-D3(BJ)": 3.5, "PBE0-D3(BJ)": 3.9, "r²SCAN-D4": 11.0}, {"member": "an amino group (silicon nitride, as Si(NH2)4), at its H–NHSi(NH2)3: HfCl4 + Si(NH2)4 → Hf(NHSi(NH2)3)Cl3 + HCl", "note": "The pair has a bound form at -162 kJ/mol in ωB97M-V, far under both the free reactants and the products. Unless only a cap holds that, the molecule may stay on the site instead, or react in another way. In the product the new group has bent back and binds the metal again (Hf–N 2.37 Å, order 0.41), which lowers its enthalpy and entropy. A surface may not allow that, unless it's by a neighbouring group of the site itself. Its own record has other doubts.", "ωB97M-V": -8.8, "PW6B95-D3(BJ)": -4.9, "PBE0-D3(BJ)": -4.8, "r²SCAN-D4": 1.7}, {"member": "an amino group (silicon nitride, as Si(NH2)4), at its Si–NH2: HfCl4 + Si(NH2)4 → Hf(NH2)Cl3 + SiCl(NH2)3", "note": "The pair has a bound form at -162 kJ/mol in ωB97M-V, far under both the free reactants and the products. Unless only a cap holds that, the molecule may stay on the site instead, or react in another way. Its own record has other doubts.", "ωB97M-V": 33.0, "PW6B95-D3(BJ)": 35.3, "PBE0-D3(BJ)": 33.3, "r²SCAN-D4": 35.3}, {"member": "an amino group on oxide (silicon oxynitride, as Si(NH2)(OSiH3)3), at its H–NHSi(OSiH3)3: HfCl4 + Si(NH2)(OSiH3)3 → Hf(NHSi(OSiH3)3)Cl3 + HCl", "note": "The pair has a bound form at -127 kJ/mol in ωB97M-V, far under both the free reactants and the products. Unless only a cap holds that, the molecule may stay on the site instead, or react in another way. In the product the new group has bent back and binds the metal again (Hf–O 2.31 Å, order 0.30), which lowers its enthalpy and entropy. A surface may not allow that, unless it's by a neighbouring group of the site itself. Its own record has other doubts.", "ωB97M-V": 21.1, "PW6B95-D3(BJ)": 20.6, "PBE0-D3(BJ)": 27.6, "r²SCAN-D4": 34.8}, {"member": "an amino group on oxide (silicon oxynitride, as Si(NH2)(OSiH3)3), at its Si–NH2: HfCl4 + Si(NH2)(OSiH3)3 → Hf(NH2)Cl3 + SiCl(OSiH3)3", "note": "The pair has a bound form at -127 kJ/mol in ωB97M-V, far under both the free reactants and the products. Unless only a cap holds that, the molecule may stay on the site instead, or react in another way. Its own record has other doubts.", "ωB97M-V": 45.1, "PW6B95-D3(BJ)": 47.8, "PBE0-D3(BJ)": 46.1, "r²SCAN-D4": 46.8}, {"member": "an imide bridge (silicon nitride, as SiH3NHSiH3), at its H–N(SiH3)2: HfCl4 + SiH3NHSiH3 → Hf(N(SiH3)2)Cl3 + HCl", "ωB97M-V": 54.7, "PW6B95-D3(BJ)": 53.0, "PBE0-D3(BJ)": 55.0, "r²SCAN-D4": 58.7}, {"member": "boron's hydroxyl (silica, as B(OH)(OSiH3)2), at its H–OB(OSiH3)2: HfCl4 + B(OH)(OSiH3)2 → Hf(OB(OSiH3)2)Cl3 + HCl", "note": "In the product the new group has bent back and binds the metal again (Hf–O 2.34 Å, order 0.27), which lowers its enthalpy and entropy. A surface may not allow that, unless it's by a neighbouring group of the site itself.", "ωB97M-V": -4.3, "PW6B95-D3(BJ)": -0.4, "PBE0-D3(BJ)": 4.7, "r²SCAN-D4": 3.2}], "agreement": {"margin": 4.0, "all methods": {"on_each_member's_sign": {"agree": 28, "disagree": 3, "too_close_to_tell": 2}, "on_each_pair's_order": {"agree": 482, "disagree": 9, "too_close_to_tell": 37}}, "PW6B95-D3(BJ) against ωB97M-V": {"on_each_member's_sign": {"agree": 29, "disagree": 0, "too_close_to_tell": 4}, "on_each_pair's_order": {"agree": 493, "disagree": 2, "too_close_to_tell": 33}, "mean_difference": 2.42, "mean_absolute_difference_as_percent_of_the_mean_size": 8.4, "mean_absolute_difference_in_changes_between_members_as_percent_of_their_mean_size": 7.1}, "PBE0-D3(BJ) against ωB97M-V": {"on_each_member's_sign": {"agree": 29, "disagree": 2, "too_close_to_tell": 2}, "on_each_pair's_order": {"agree": 496, "disagree": 2, "too_close_to_tell": 30}, "mean_difference": 4.01, "mean_absolute_difference_as_percent_of_the_mean_size": 10.5, "mean_absolute_difference_in_changes_between_members_as_percent_of_their_mean_size": 7.5}, "r²SCAN-D4 against ωB97M-V": {"on_each_member's_sign": {"agree": 28, "disagree": 2, "too_close_to_tell": 3}, "on_each_pair's_order": {"agree": 490, "disagree": 7, "too_close_to_tell": 31}, "mean_difference": 6.91, "mean_absolute_difference_as_percent_of_the_mean_size": 15.2, "mean_absolute_difference_in_changes_between_members_as_percent_of_their_mean_size": 7.9}}}, {"quantity": "the enthalpy of the fastest path's highest saddle over the free reactants at 298 K, in kJ/mol", "methods_and_checks": ["Single points in def2-TZVPD in PySCF, on ωB97X-D3(BJ) structures (or in a few cases ωB97X-V's) that the learned potential OrbMol-v2 proposed, with harmonic thermal terms. Each is one reaction of free molecules in the gas, which was listed by rule, and the pair may react faster in another way. Against measurements on small molecules, ωB97M-V missed three of our five marks. Its reaction enthalpies are off by 7 kJ/mol on average (8%) in 27 cases with no transition metal, which passed, and by 20 (24%) in 14 with one, which missed. Its 16 rates of abstraction are off threefold on average, which passed. Its 12 other rates are off twentyfold, and their changes between like cases by 106%, which missed. The worst are its only two of transition metals: Ti(NMe2)4 with NH3 is ten million times too slow, for no known reason, and Fe(CO)4 with H2, which changes spin, 20,000 times too fast. Its 20 activation energies are off by 7 kJ/mol (42%), which missed. In that order CCSD(T), which lacks that Ti case, is off by 6%, 16%, elevenfold, eightfold and 21%. Four more cases have no calculated rate. Nearly all the rates are of silanes and germanes, and none is of Mo, W, Ru, Rh or Ir, nor of an exchange between centres, a silylation, an addition to an oxo or a transfer of O. The second reactant is a small molecule that stands for one site of a surface, and its other groups only cap the bonds that would go on into the solid. It's free in the gas, so it lacks the solid's stiffness, crowding and neighbouring sites, and a cap that bends round and binds can set a value or a trend. Each molecule is taken as a monomer, though some dimerise, as many of Al's do. No site's model was checked against a measurement on a surface. So a small difference between two sites may be chance."]}]}